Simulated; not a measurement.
{"property": "nucleation of a metal on a surface: a small cluster, flat against heaped", "metal": "Au", "atoms": 6, "substrate": "bare β-Si₃N₄(0001)", "series": ["Au clusters on bare β-Si₃N₄(0001), by the number of atoms", "Clusters of 6 atoms on bare β-Si₃N₄(0001), by the metal", "Clusters of 6 Au atoms, by the substrate"], "slab": "The slab was cut from the bulk crystal, with five atomic planes. Its lowest layers are held at the bulk's places, and their cut bonds are capped with H. Its top was annealed with the learned potential PET-MAD-S 1.6, and r²SCAN+rVV10 then chose among several forms. Its cell has 123 atoms. This is the cleaved face, whose threefold Si and twofold N atoms have states in the gap. The crystal's own narrow channels run straight through the slab, to its held back. So a structure in which the slab's atoms have moved far can count some of that gain as binding.", "method": "Plane-wave PAW DFT, with a dipole correction, a 2×2 k-mesh and 0.03 eV of Gaussian smearing, from which the energies are extrapolated to none. r²SCAN+rVV10 (cutoff 510 eV) chose the structures. PBEsol (510 eV) and rev-vdW-DF2 (510 eV) relaxed those again wherever they give a value, with no wider search. All are on r²SCAN+rVV10's lattice. HSE06+D3(BJ) (510 eV) gives single points on r²SCAN+rVV10's structures. In the DFT code each final energy had a search for lower electronic states with collinear spins, which doesn't try every magnetic order. There is no spin–orbit, zero-point or thermal term, and no vibrations were calculated. The free atom is in each method's lowest state, which needn't be the real atom's.", "search": "The learned potentials PET-MAD-S v1.6.0 and PET-OMat-S v1.0.0 (with D3) and a third one relaxed 510 random, grown and altered starts, and any that split or came within 4.3 Å of its periodic image was dropped. r²SCAN+rVV10 at 450 eV on a 1×1 k-mesh shifted off Γ began to relax 21 of their low structures, and went on with 8, of which 4 had the full settings. A potential also chose some of the relaxations' steps, but every structure here ends on DFT's own forces (at most 0.06 eV/Å, or 0.08 in the other relaxed methods). In PBEsol the lone adatom is a lower one, at another site or spin than the one that is printed, from a separate search for its diffusion in the same cell. The clusters had no such search, so that is left out of the agreement on the binding's sign.", "definitions": "A cluster is heaped if an atom sits on top of others, or stands over 1.2 Å above one and clearly further from the slab, so an upright one counts. Any other is called flat, and can be tilted, puckered or even three-dimensional. Either may be a saddle. One under which a bond of the slab has parted counts apart, as reacted. Reactions, alloying and defects weren't searched for. But for their difference, the energies are of the lower of flat and heaped, and a positive binding is a gain.", "known_errors": "This method missed our own marks against measurements. In r²SCAN+rVV10, dimers' binding on metals had a median error of 47% (0.09 eV; always guessing the measured median gives 34%), too strong in 6 of 14, with the right sign in 10 of 11 changes over 0.1 eV. Lone atoms' binding, nearly all on metals, had a median error of 26% (0.53 eV; always guessing the measured median gives 15%), too strong in 21 of 26, with the right sign in 48 of 62 changes over 0.1 eV. Whether the flat cluster of six is the lower gave the observed wetting in 50 of 59 pairs, and wrongly said 'wets' in 9 and 'does not wet' in 0, while guessing that metals alone are wetted gets 50. No nitride, silica or passivated face was among these. A search of twice the effort from another seed, on 25 random pairs of this sort, ended over 0.1 eV lower for 8 of 129 structures and as much higher for 1 (by at most 1.2 eV, or 11% of that one's binding against free atoms). It found 6 forms that the first hadn't, and missed 3. With a denser mesh (and a metal one layer thicker) or a wider sheet, the binding per atom of 12 clusters of four against free atoms moved by at most 0.09 eV (2%). Heaped less flat moved by at most 0.11 eV (10% of its mean size), but for one case whose new search missed the lowest heap, by 2.0 eV.", "note": "Its flat form's atoms differ in height by 1.5 Å, so that form isn't a level layer.", "energies_eV": {"heaped less flat, for the whole cluster (positive if flat is lower)": {"r²SCAN+rVV10": -0.22, "PBEsol": -0.13, "rev-vdW-DF2": -0.17, "HSE06+D3(BJ)": -0.22}, "binding per atom, against lone adatoms": {"r²SCAN+rVV10": 0.62, "PBEsol": 0.51, "rev-vdW-DF2": 0.61, "HSE06+D3(BJ)": 0.62}, "binding of the last atom, against a lone adatom": {"r²SCAN+rVV10": 0.63, "PBEsol": 0.53, "rev-vdW-DF2": 0.68}, "energy per atom over the bulk metal": {"r²SCAN+rVV10": 0.42, "PBEsol": 0.37, "rev-vdW-DF2": 0.28}, "binding per atom, against free atoms": {"r²SCAN+rVV10": 3.4, "PBEsol": 3.36, "rev-vdW-DF2": 3.09, "HSE06+D3(BJ)": 3.13}, "binding against two clusters, of 4 and 2 atoms": {"r²SCAN+rVV10": 0.23, "PBEsol": 0.21, "rev-vdW-DF2": 0.34, "HSE06+D3(BJ)": 0.3}, "binding against two clusters, of 3 and 3 atoms": {"r²SCAN+rVV10": -0.05, "PBEsol": 0.06, "rev-vdW-DF2": 0.12}}, "agreement_on_the_sign": {"heaped less flat, for the whole cluster (positive if flat is lower)": "all 4 methods agree", "binding per atom, against lone adatoms": "all 3 methods agree"}, "structures_in_r²SCAN+rVV10": {"surface_cell_ang": [[13.16, 0.0], [-6.58, 11.4]], "flat": {"shape": "three-dimensional", "raised_atoms": 0, "distances_between_neighbours_ang": [2.64, 2.66, 2.67, 3.02, 3.21, 3.28], "each_atom's_nearest_in_the_slab_ang": ["Si 2.29, N 2.35", "N 2.13, N 2.31", "Si 2.63, N 2.87, N 2.93", "N 2.33, Si 2.35", "N 2.09", "Si 2.32"], "heights_over_the_clean_slab's_highest_atom_but_H_ang": [1.45, 0.72, 2.24, 1.31, 0.75, 1.61], "largest_move_of_a_slab_atom_but_H_ang": 0.33, "bader_charge_e": -1.05, "atoms'_Hirshfeld_moments_muB": [0.0, 0.0, 0.0, 0.0, 0.0, 0.0], "moment_of_the_cell_muB": 0.0, "highest_filled_and_lowest_empty_level_on_the_mesh_from_the_vacuum_eV": [-5.47, -4.17], "binding_within_the_cluster_lifted_off_and_frozen_eV": 8.27, "binding_of_that_frozen_cluster_to_the_slab_eV": 11.91, "distance_to_its_periodic_image_ang": 4.5, "atoms_from_its_middle_ang": ["Au -4.43 0.23 0.11", "Au -0.99 2.82 -0.63", "Au -1.89 0.05 0.90", "Au 0.60 0.09 -0.04", "Au 2.35 -2.32 -0.60", "Au 4.36 -0.86 0.27"], "nearest_slab_atoms_ang": ["N 0.61 -2.98 -1.57", "N -1.99 1.27 -1.70", "Si -2.88 -0.15 -1.53", "N 0.38 4.45 -1.53", "Si 3.84 0.48 -1.55", "N 2.20 0.76 -1.60", "N -6.05 0.70 -1.53", "Si -0.18 -1.47 -1.62", "Si 3.73 -4.04 -1.72", "Si -2.71 4.28 -1.70", "Si -1.45 1.96 -3.14", "N 4.88 -2.88 -1.67", "N 0.28 2.13 -3.09", "N -2.09 3.56 -3.16", "N -1.90 -1.65 -1.49", "N 2.69 -4.15 -3.08", "Si 1.30 0.74 -3.04", "N 0.24 -0.63 -3.08", "Si 0.97 -3.91 -3.00", "Si 0.96 3.70 -3.01", "N -3.84 -0.28 -3.01", "N -1.99 5.87 -1.33", "Si -5.56 -0.11 -2.98", "N 4.44 -0.30 -3.00", "N 4.65 2.08 -1.35", "Si -0.35 5.91 -1.79"]}, "heaped": {"shape": "three-dimensional", "raised_atoms": 3, "distances_between_neighbours_ang": [2.53, 2.53, 2.53, 2.76, 2.76, 2.76, 3.12, 3.12, 3.12], "each_atom's_nearest_in_the_slab_ang": ["N 2.08, Si 2.36", "Si 3.30", "N 2.08, Si 2.36", "N 2.08, Si 2.36", "Si 3.30", "Si 3.30"], "heights_over_the_clean_slab's_highest_atom_but_H_ang": [1.27, 3.01, 1.27, 1.27, 3.01, 3.01], "largest_move_of_a_slab_atom_but_H_ang": 0.34, "bader_charge_e": -0.66, "atoms'_Hirshfeld_moments_muB": [0.0, 0.0, 0.0, 0.0, 0.0, 0.0], "moment_of_the_cell_muB": 0.0, "highest_filled_and_lowest_empty_level_on_the_mesh_from_the_vacuum_eV": [-5.28, -3.75], "binding_within_the_cluster_lifted_off_and_frozen_eV": 10.6, "binding_of_that_frozen_cluster_to_the_slab_eV": 9.78, "distance_to_its_periodic_image_ang": 9.4, "atoms_from_its_middle_ang": ["Au 1.77 0.35 -0.87", "Au 0.87 1.95 0.87", "Au -0.58 -1.71 -0.87", "Au -1.19 1.36 -0.87", "Au -2.12 -0.22 0.87", "Au 1.25 -1.73 0.87"], "nearest_slab_atoms_ang": ["N -0.23 2.38 -2.40", "N -1.95 -1.39 -2.40", "N 2.18 -0.99 -2.40", "Si 1.44 2.14 -2.38", "Si 1.13 -2.32 -2.38", "Si -2.57 0.18 -2.38", "Si 2.70 -0.18 -3.83", "Si -1.51 -2.25 -3.83", "Si -1.19 2.43 -3.83", "N 0.23 -2.43 -3.86", "N 1.99 1.41 -3.86", "N -2.22 1.02 -3.86"]}}, "states_in_HSE06+D3(BJ)": {"flat": {"moment_of_the_cell_muB": 0.0, "highest_filled_and_lowest_empty_level_on_the_mesh_from_the_vacuum_eV": [-5.61, -3.79]}, "heaped": {"moment_of_the_cell_muB": 0.0, "highest_filled_and_lowest_empty_level_on_the_mesh_from_the_vacuum_eV": [-5.67, -3.38]}, "clean slab": {"band_edges_from_the_vacuum_on_a_3x3_mesh_through_Gamma_eV": [-6.75, -3.02]}, "D3's_part_of_heaped_less_flat_which_can_jump_with_coordination_eV": 0.47}, "lone_adatom": {"binding_against_the_free_atom_eV": {"r²SCAN+rVV10": 2.78, "PBEsol": 2.85, "rev-vdW-DF2": 2.47, "HSE06+D3(BJ)": 2.5}, "in_r²SCAN+rVV10": {"each_atom's_nearest_in_the_slab_ang": ["N 2.17, Si 2.33"], "heights_over_the_clean_slab's_highest_atom_but_H_ang": [1.24], "largest_move_of_a_slab_atom_but_H_ang": 0.28, "bader_charge_e": -0.19, "atoms'_Hirshfeld_moments_muB": [0.6], "moment_of_the_cell_muB": 1.0, "highest_filled_and_lowest_empty_level_on_the_mesh_from_the_vacuum_eV": [-5.78, -4.74]}}, "free_atom's_unpaired_electrons": {"r²SCAN+rVV10": 1.0, "PBEsol": 1.0, "rev-vdW-DF2": 1.0, "HSE06+D3(BJ)": 1.0}, "bulk_metal_cohesive_energy_eV": {"r²SCAN+rVV10": 3.82, "PBEsol": 3.73, "rev-vdW-DF2": 3.37}, "clean_slab_in_r²SCAN+rVV10": {"band_edges_from_the_vacuum_on_a_3x3_mesh_through_Gamma_eV": [-6.19, -3.34]}, "other_runs": "Those of the lone adatom, the clean slab and the other references are in this pair's record of two atoms, and each smaller cluster's in its own.", "run_times": ["relaxations with a learned potential, and not DFT, 5 runs (129 atoms): 1 to 30 s each on one shared H100.", "search for a cluster's structures on the learned potential PET-MAD-S v1.6.0 (129 atoms): 747 s on 8 vCPUs (Intel Xeon).", "search for a cluster's structures on the learned potential PET-OMat-S v1.0.0 (129 atoms): 572 s on 8 vCPUs (Intel Xeon).", "r²SCAN+rVV10 points of a first look at a cluster, in the DFT code, 8 runs (129 atoms): 115 to 349 s each on 8 vCPUs (AMD EPYC, Intel Xeon).", "r²SCAN+rVV10 points of a first look at a cluster (first steps chosen on PET-MAD-S v1.6.0, corrected to them), in the DFT code, 6 runs (129 atoms): 105 to 208 s each on 8 vCPUs (AMD EPYC, AMD EPYC 9755).", "r²SCAN+rVV10 points of a first look at a cluster (first steps chosen on PET-OMat-S v1.0.0, corrected to them), in the DFT code, 7 runs (129 atoms): 96 to 521 s each on 8 vCPUs (AMD EPYC, Intel Xeon).", "r²SCAN+rVV10 points that relax a cluster, in the DFT code, 4 runs (129 atoms): 76 to 125 s each on 8 vCPUs (AMD EPYC, Intel Xeon).", "r²SCAN+rVV10 points that relax a cluster (first steps chosen on PET-OMat-S v1.0.0, corrected to them), in the DFT code, 2 runs (129 atoms): 278 to 677 s each on 8 vCPUs (AMD EPYC 9755, Intel Xeon).", "r²SCAN+rVV10 points that relax a cluster (first steps chosen on PET-MAD-S v1.6.0, corrected to them), in the DFT code, 2 runs (129 atoms): 31 to 141 s each on 8 vCPUs (AMD EPYC).", "r²SCAN+rVV10 points that relax a cluster, with the search for lower states, in the DFT code, 2 runs (129 atoms): 628 to 753 s each on 16 vCPUs (Intel Xeon, Intel Xeon 6975P-C).", "r²SCAN+rVV10 points that relax a cluster, with the search for lower states (first steps chosen on PET-OMat-S v1.0.0, corrected to them), in the DFT code (129 atoms): 796 s on 16 vCPUs (Intel Xeon).", "r²SCAN+rVV10 points that relax a cluster, with the search for lower states (first steps chosen on PET-MAD-S v1.6.0, corrected to them), in the DFT code (129 atoms): 466 s on 16 vCPUs (Intel Xeon).", "PBEsol points that relax a cluster, with the search for lower states, in the DFT code, 2 runs (129 atoms): 109 to 158 s each on 16 vCPUs (AMD EPYC).", "rev-vdW-DF2 points that relax a cluster, with the search for lower states, in the DFT code, 2 runs (129 atoms): 136 to 263 s each on 16 vCPUs (AMD EPYC, AMD EPYC 9755).", "HSE06+D3(BJ) single point of a cluster on its slab, with the search for lower states, in the DFT code, 2 runs (129 atoms): 1,095 to 1,133 s each on 32 vCPUs (Intel Xeon).", "r²SCAN+rVV10 single points of a cluster lifted off its slab, with the search for lower states, in the DFT code, 2 runs (6 atoms): 124 to 196 s each on 8 vCPUs (AMD EPYC 9755)."]}